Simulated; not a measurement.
{"material": "R-3m NaErS₂(0001) on P6₃mc ZnS(0001)A [4H polytype]", "family": "junctions of semiconductors and insulators", "design": {"substrate": "ZnS P6_3mc", "film": "NaErS2", "fit": 1}, "method": "One abrupt interface between two stoichiometric slabs in vacuum, at 0 K, with the film strained to the substrate. Indices are on the axes of each space group's standard setting. Each crystal was relaxed beforehand in r²SCAN+rVV10 in VASP. The learned potential PET-MAD ranked its faces and endings, and with D3 chose the arrangement, and but for magnetic metals and some other magnets set the film's thinning and inner displacements and each slab's far face, which DFT holds as they are. r²SCAN+rVV10 in our DFT code (PAW, 480 eV, dipole correction) relaxed up to 6 Å on each side of the interface, and the same atoms of each slab alone, for up to three pairs of endings. The values are those of the pair with the highest work of separation less the cost of its two cuts, which is the potential's less what the bare slabs gain in DFT. A further search with PET-MAD and D3 then tried ZnS(0001)A with a further neutral ending. Its best pair of endings was relaxed in the same way, with its next if that was within 0.5 J/m², unless the potential put them over 1.5 J/m² behind the first search's best. They're ranked against single points of the first search's leading pair on that build, whose relaxed bare film they use where they share it. In that ranking the cuts' costs are from the bare slabs' DFT energies. Any lead of under 0.4 J/m² then counts as a tie, as does one against a further pair that rests on the cost of a slab whose two faces are unlike. Band edges are those of the unstrained bulk crystals in HSE06, plus any spin–orbit shift, lined up by the atoms' potentials in each slab's middle, and followed to the interface along any field there. The spin–orbit shifts of ZnS and NaErS₂ are from r²SCAN in VASP.", "check_against_measurements": {"summary": "The valence offsets were compared with published measurements on 103 pairs, whatever face was measured, and the conduction offsets on 40, many of them derived from measured gaps. They were 0.91 and 0.93 eV off (root mean square). Half of the valence offsets were within 0.38 eV, but 19 missed by over 1 eV, and the worst by 3.9 eV. Sorted afterwards, those with a face that is said to be made neutral by a partly filled plane, or with a warning of a field, did no better than predicting no change, and those with a gap of over 6 eV were about 1.2 eV off. The work and the dipole are unchecked. About a fifth of the library was added after this comparison: most of its magnets, ordered alloys and semimetals, every crystal of over 24 atoms, and those with Pr, Nd or a noble gas.", "properties": {"valence offset": {"bar": "missed, with a mean error in a change of 0.92 eV, against a bar of 0.35 and 1.76 for predicting no change", "least_change_taken_as_resolved": "0.95 eV"}, "conduction offset": {"bar": "missed, with a mean error in a change of 0.70 eV, against a bar of 0.35 and 1.42 for predicting no change", "least_change_taken_as_resolved": "0.95 eV"}}}, "known_limit": "Our DFT code often warns that a k-mesh, which is shifted off Γ, lacks the crystal's symmetry. For 107 bulk crystals with that warning, the HSE06 gaps were within 0.1 eV of VASP's. Its effect on the slabs is untested.", "warnings": ["Nothing tests how far the two crystals would react in time, or whether this interface could be grown. Other faces, endings or oxygen contents can give very different values."], "caution": "Some of these results are doubtful; see the notes after them.", "substrate": {"formula": "ZnS", "space_group": "P6_3mc", "lattice_lengths_A": [3.796, 3.796, 12.425], "face": "(0001)A", "cells_in_the_ending": 4, "outer_planes_before_relaxing": "Zn₃, S₄ at 0.8 Å", "on_the_relaxed_bare_face": "each element's outermost atom lies at a depth of 0.0 Å for Zn and 0.1 Å for S", "hse06_gap_eV": 3.44, "r2scan_rvv10_gap_without_spin_orbit_coupling_eV": 2.74, "spin_orbit_coupling_included": true, "bare_ionisation_energy_eV": 6.15, "bare_electron_affinity_eV": 2.71}, "film": {"formula": "NaErS2", "space_group": "R-3m", "lattice_lengths_A": [3.914, 3.914, 19.637], "face": "(0001)", "cells_in_the_ending": 2, "outer_planes_before_relaxing": "Na, S₂ at 1.8 Å", "on_the_relaxed_bare_face": "each element's outermost atom lies at a depth of 0.0 Å for Na, 1.4 Å for S and 3.0 Å for Er", "note": "The lattice lengths are the unstrained crystal's, and the bare levels the strained film's.", "hse06_gap_eV": 3.14, "r2scan_rvv10_gap_without_spin_orbit_coupling_eV": 2.59, "spin_orbit_coupling_included": true, "bare_ionisation_energy_eV": 3.26, "bare_electron_affinity_eV": 0.12}, "fit": "4 cells of NaErS₂(0001) on 4 of ZnS(0001)A, with [2-1-10] along [11-20], in 49.9 Å² and 112 atoms; the film is strained by −3.0% and −3.0% in the plane and +2.4% along its normal", "values": {"valence_offset_eV": -0.16, "conduction_offset_eV": -0.47, "work_of_separation_J_per_m2": 0.9, "shortest_distance_across_A": 2.46, "interface_dipole_eV": -3.05, "alignment": "staggered (type II), with the lower conduction edge in NaErS₂ and the higher valence edge in ZnS"}, "standard_errors": {}, "definitions": {"valence_offset_eV": "The film's valence edge less the substrate's.", "conduction_offset_eV": "The film's conduction edge less the substrate's.", "work_of_separation_J_per_m2": "The energy to part the interface into two relaxed slabs, with the film still strained.", "shortest_distance_across_A": "The shortest distance between an atom of the substrate and one of the film.", "interface_dipole_eV": "How far joining raises the film's levels against the substrate's, from where a common vacuum level puts them."}, "search": ["the learned potential PET-MAD, with D3's dispersion, relaxed 32 placings of 2 pairs of endings in its first search and 32 more in its further one, and has a work of separation of 0.99 J/m² for the reported placing", "ZnS(0001)A is made neutral by a partly filled outer plane, and ends, before relaxing and in 4 cells of its face, in Zn₃, S₄ at 0.8 Å", "NaErS₂(0001) is made neutral by a partly filled outer plane, and ends, before relaxing and in 2 cells of its face, in Na, S₂ at 1.8 Å", "this ZnS is the 4H polytype, with four planes of anions to a repeat", "the potential has no spin, and was given Y in place of Er"], "other_endings": ["in the same functional, on the earlier build, with ZnS ending in S, Zn₄ at 2.3 Å, which ranks 0.78 J/m² behind: valence offset +2.79 eV, conduction offset +2.48 eV, dipole −0.88 eV and work of separation 0.24 J/m², with a bare ionisation energy of 6.93 eV for ZnS and Na–S nearest across (its joined cell's furthest atom, of S, moved 2.26 Å; less sure, for a field in a slab, next to no gap in the joined cell, a rearranged joined cell and a rearranged bare slab)", "in the same functional, on the earlier build, with ZnS ending in S, Zn₄ at 2.3 Å, in a second arrangement of those planes, which ranks 0.87 J/m² behind: valence offset +3.07 eV, conduction offset +2.77 eV, dipole −0.63 eV and work of separation 0.20 J/m², with a bare ionisation energy of 6.96 eV for ZnS and Na–S nearest across (its joined cell's furthest atom, of S, moved 2.00 Å; less sure, for a field in a slab, a rearranged joined cell and a rearranged bare slab)"], "bonding": "shortest distance across 2.46 Å (S–Zn, the film's atom first); contacts within 1.17 times their covalent radii and 0.7 Å of both atoms' shortest: S–Zn 4.0 per nm² at 2.46 Å, Na–S 12.0 per nm² at 2.62–3.00 Å, Na–Zn 8.0 per nm² at 2.83–2.95 Å", "structure": {"cell_A": [[7.592, 0.0, 0.0], [-3.796, 6.575, 0.0], [0.0, 0.0, 57.6]], "symbols": "Zn S S S S Zn Zn Zn Zn S S S S Zn Zn Zn Zn S S S S Zn Zn Zn Zn S S S S Zn Zn Zn Zn S S S S Zn Zn Zn Zn S S S S Zn Zn Zn Zn S S S S Zn Zn Zn Zn S S S S Zn Zn Zn Na S S Er Er S S Na Na S S Er Er S S Na Na S S Er Er S S Na Na S S Er Er S S Na Na S S Er Er S S Na Na S S Er Er S S Na", "substrate_atoms": 64, "positions_from_the_learned_potential_A": [[0.0, 2.19, 6.74], [-0.0, 0.12, 7.79], [-1.8, 3.23, 7.79], [3.79, 0.01, 7.5], [1.79, 3.24, 7.79], [1.79, 5.55, 8.41], [3.79, 2.08, 8.41], [-1.8, 5.54, 8.41], [-0.01, 2.2, 9.11], [1.89, 5.49, 10.82], [3.8, 2.19, 10.82], [-1.89, 5.48, 10.82], [0.0, 2.2, 11.28], [3.8, 6.48, 11.7], [5.61, 3.34, 11.7], [3.8, 0.0, 11.67], [1.98, 3.34, 11.7], [0.0, 0.0, 14.02], [-1.9, 3.29, 14.02], [0.0, 6.57, 14.02], [1.9, 3.29, 14.02], [5.69, 1.1, 14.8], [3.8, 4.38, 14.8], [1.9, 1.1, 14.8], [0.0, 4.38, 14.8], [5.69, 1.1, 17.13], [3.8, 4.38, 17.13], [1.9, 1.1, 17.13], [0.0, 4.38, 17.13], [0.0, 0.0, 17.91], [-1.9, 3.29, 17.91], [0.0, 6.57, 17.91], [1.9, 3.29, 17.91], [0.0, 0.0, 20.23], [-1.9, 3.29, 20.23], [0.0, 6.57, 20.23], [1.9, 3.29, 20.23], [1.9, 5.48, 21.01], [3.8, 2.19, 21.01], [-1.9, 5.48, 21.01], [0.0, 2.19, 21.01], [1.9, 5.48, 23.34], [3.8, 2.19, 23.34], [-1.9, 5.48, 23.34], [0.0, 2.19, 23.34], [0.0, 0.0, 24.12], [-1.9, 3.29, 24.12], [0.0, 6.57, 24.12], [1.9, 3.29, 24.12], [7.55, 0.02, 26.42], [-1.88, 3.26, 26.45], [0.03, 6.56, 26.45], [1.9, 3.28, 26.47], [5.68, 1.1, 27.35], [3.85, 4.41, 27.17], [1.9, 1.03, 27.17], [-0.02, 4.39, 27.27], [5.64, 1.12, 29.65], [3.84, 4.55, 29.47], [1.77, 0.97, 29.47], [0.02, 4.37, 29.63], [5.52, 3.33, 30.33], [3.67, 0.13, 30.33], [2.1, 3.17, 29.49], [2.05, 5.39, 50.86], [3.94, 4.3, 49.42], [0.11, 4.32, 49.46], [0.11, 6.51, 47.87], [2.04, 3.2, 47.85], [2.01, 5.41, 46.28], [-1.76, 5.4, 46.27], [0.13, 4.31, 44.48], [3.92, 4.31, 44.48], [2.03, 3.21, 42.68], [0.13, 6.5, 42.68], [-1.77, 5.41, 41.13], [2.03, 5.41, 41.13], [0.13, 4.31, 39.58], [3.93, 4.31, 39.58], [0.13, 6.5, 37.78], [2.03, 3.21, 37.78], [2.0, 5.4, 35.97], [-1.75, 5.39, 35.98], [3.92, 4.29, 34.44], [0.12, 4.31, 34.34], [0.11, 6.53, 32.76], [2.05, 3.2, 32.84], [2.24, 5.49, 31.31], [0.15, 2.1, 50.86], [2.04, 1.01, 49.42], [5.81, 1.03, 49.46], [-1.78, 3.22, 47.87], [-3.65, 6.49, 47.85], [0.12, 2.12, 46.28], [3.93, 2.11, 46.27], [5.82, 1.02, 44.48], [2.03, 1.02, 44.48], [-3.67, 6.5, 42.68], [-1.77, 3.21, 42.68], [3.92, 2.12, 41.13], [0.13, 2.12, 41.13], [5.82, 1.02, 39.58], [2.03, 1.02, 39.58], [-1.77, 3.21, 37.78], [-3.67, 6.5, 37.78], [0.11, 2.14, 35.97], [3.94, 2.11, 36.01], [2.04, 1.03, 34.44], [5.82, 1.02, 34.4], [-1.8, 3.22, 32.76], [-3.62, 6.47, 32.98], [0.16, 1.9, 31.31]], "relaxed_positions_A": [[0.0, 2.19, 6.74], [-0.0, 0.12, 7.79], [-1.8, 3.23, 7.79], [3.79, 0.01, 7.5], [1.79, 3.24, 7.79], [1.79, 5.55, 8.41], [3.79, 2.08, 8.41], [-1.8, 5.54, 8.41], [-0.01, 2.2, 9.11], [1.89, 5.49, 10.82], [3.8, 2.19, 10.82], [-1.89, 5.48, 10.82], [0.0, 2.2, 11.28], [3.8, 6.48, 11.7], [5.61, 3.34, 11.7], [3.8, 0.0, 11.67], [1.98, 3.34, 11.7], [0.0, 0.0, 14.02], [-1.9, 3.29, 14.02], [0.0, 6.57, 14.02], [1.9, 3.29, 14.02], [5.69, 1.1, 14.8], [3.8, 4.38, 14.8], [1.9, 1.1, 14.8], [0.0, 4.38, 14.8], [5.69, 1.1, 17.13], [3.8, 4.38, 17.13], [1.9, 1.1, 17.13], [0.0, 4.38, 17.13], [0.0, 0.0, 17.91], [-1.9, 3.29, 17.91], [0.0, 6.57, 17.91], [1.9, 3.29, 17.91], [0.0, 0.0, 20.23], [-1.9, 3.29, 20.23], [0.0, 6.57, 20.23], [1.9, 3.29, 20.23], [1.9, 5.48, 21.01], [3.8, 2.19, 21.01], [-1.9, 5.48, 21.01], [0.0, 2.19, 21.01], [1.9, 5.48, 23.34], [3.8, 2.19, 23.34], [-1.9, 5.48, 23.34], [0.0, 2.19, 23.34], [0.0, 0.0, 24.12], [-1.9, 3.29, 24.12], [0.0, 6.57, 24.12], [1.9, 3.29, 24.12], [7.55, 0.02, 26.42], [-1.87, 3.27, 26.45], [0.03, 6.56, 26.45], [1.9, 3.28, 26.47], [5.68, 1.1, 27.35], [3.85, 4.41, 27.17], [1.9, 1.03, 27.17], [-0.02, 4.39, 27.27], [5.64, 1.13, 29.65], [3.84, 4.55, 29.48], [1.77, 0.97, 29.48], [0.02, 4.37, 29.64], [5.52, 3.33, 30.34], [3.67, 0.13, 30.34], [2.11, 3.17, 29.5], [2.05, 5.39, 50.85], [3.93, 4.3, 49.4], [0.11, 4.32, 49.44], [0.11, 6.51, 47.85], [2.04, 3.2, 47.84], [2.01, 5.41, 46.27], [-1.76, 5.4, 46.26], [0.13, 4.31, 44.47], [3.92, 4.31, 44.47], [2.02, 3.22, 42.67], [0.13, 6.5, 42.67], [-1.77, 5.41, 41.12], [2.02, 5.41, 41.12], [0.13, 4.31, 39.57], [3.92, 4.31, 39.57], [0.13, 6.5, 37.77], [2.02, 3.21, 37.77], [1.99, 5.41, 35.95], [-1.75, 5.39, 35.96], [3.92, 4.3, 34.44], [0.12, 4.31, 34.34], [0.11, 6.53, 32.78], [2.05, 3.2, 32.87], [2.23, 5.49, 31.33], [0.15, 2.11, 50.85], [2.04, 1.02, 49.4], [5.8, 1.03, 49.44], [-1.79, 3.22, 47.85], [-3.66, 6.49, 47.84], [0.11, 2.12, 46.27], [3.93, 2.11, 46.26], [5.82, 1.02, 44.47], [2.02, 1.02, 44.47], [-3.67, 6.5, 42.67], [-1.77, 3.22, 42.67], [3.92, 2.12, 41.12], [0.13, 2.12, 41.12], [5.82, 1.02, 39.57], [2.02, 1.02, 39.57], [-1.77, 3.21, 37.77], [-3.67, 6.5, 37.77], [0.11, 2.15, 35.95], [3.94, 2.11, 35.99], [2.03, 1.03, 34.44], [5.82, 1.02, 34.4], [-1.81, 3.22, 32.78], [-3.63, 6.48, 32.99], [0.16, 1.9, 31.33]], "largest_force_eV_per_A": 0.013}, "notes_on_the_results": {"warnings": ["ZnS's bare levels, and so the dipole, are those of its partly filled plane, and may be far from a real surface's. So may the line-up, where the crystals hardly bond.", "NaErS₂'s bare levels, and so the dipole, are those of its partly filled plane, and may be far from a real surface's. So may the line-up, where the crystals hardly bond.", "The 4f electrons of Er are held in the core, as for a trivalent atom. The earlier build, which ran the first search's pairs and any first HSE06 run, had pslibrary's PAW files with an added f projector that was set by agreement with VASP.", "The comparison with measurements was made on an earlier build than this pair's runs, and wasn't repeated on theirs."]}, "run_times": ["structure search with the learned potential PET-MAD and D3 (112 atoms): 364 s on 16 vCPUs (AMD EPYC).", "r²SCAN+rVV10 potentials and edges of a bulk crystal in our DFT code, 2 runs (4 to 8 atoms): 5 to 7 s each on 16 vCPUs (AMD EPYC).", "HSE06 band edges of a bulk crystal in our DFT code (8 atoms): 20 s on 16 vCPUs (Intel Xeon).", "HSE06 band edges of a bulk crystal in our DFT code (4 atoms): 14 s on 16 vCPUs (AMD EPYC).", "r²SCAN+rVV10 relaxation of a slab in our DFT code, 5 runs (48 to 112 atoms): 72 to 2,163 s each on 16 vCPUs (AMD EPYC, Intel Xeon).", "r²SCAN+rVV10 single point of a slab in our DFT code, 5 runs (48 to 112 atoms): 26 to 1,112 s each on 16 vCPUs (AMD EPYC, Intel Xeon).", "structure search with the learned potential PET-MAD and D3 (112 atoms): 192 s on 16 vCPUs (Intel Xeon).", "r²SCAN+rVV10 single point of a slab in our DFT code, 2 runs (112 atoms): 86 to 121 s each on 16 vCPUs (AMD EPYC, Intel Xeon).", "r²SCAN+rVV10 single point of a slab in our DFT code, 3 runs (48 to 64 atoms): 38 to 51 s each on 8 vCPUs (AMD EPYC, Intel Xeon).", "potentials and band edges of a bulk crystal in our DFT code, in r²SCAN+rVV10, 2 runs (4 to 8 atoms): 3 to 5 s each on 16 vCPUs (AMD EPYC, Intel Xeon).", "r²SCAN+rVV10 relaxation of a slab in our DFT code, 2 runs (64 to 112 atoms): 35 to 196 s each on 16 vCPUs (AMD EPYC, Intel Xeon).", "energies of bare slabs, with their faces cut and relaxed, in the learned potential PET-MAD with D3 (64 atoms): 46 s on 4 vCPUs (AMD EPYC).", "HSE06 band edges of ZnS, at listed points and over the zone, in our DFT code (8 atoms): 13 s on 16 vCPUs (AMD EPYC).", "HSE06 band edges of NaErS₂, at listed points and over the zone, in our DFT code (4 atoms): 7 s on 16 vCPUs (Intel Xeon)."]}